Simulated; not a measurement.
{"series": "The ideal strength of zinc-blende crystals in biaxial tension in (1 1 1)", "what_changes": "the crystal", "about": "These values are gathered from the members' own records, and the series may have further members that aren't given here. A pair of members is compared in the methods that have both. The methods disagree on it if two put it in opposite orders, each by more than any stated margin, and it's otherwise too close to tell if one is within that margin. Signs are counted likewise. A percentage is null where the mean size is within the margin. Agreement between methods doesn't show that they're right.", "quantities": [{"quantity": "the peak stress, in GPa", "methods_and_checks": ["The ideal strength is the first peak of the true stress against the engineering strain, along a path that keeps the cell's periodicity and the symmetry that the load leaves. It is an upper bound for a crystal with no defects, and real ones usually fail far below it. Each functional followed its own path in VASP 6.6.1 (a patched build), but any value of HSE06's is an estimate from a single point. Values of this sort haven't been checked against measurements."], "members": [{"member": "zinc-blende BAs", "r2SCAN": 27.8, "PBEsol": 28.0, "RPBE": 24.2, "HSE06": 29.8}, {"member": "zinc-blende AlAs", "r2SCAN": 14.6, "PBEsol": 13.8, "RPBE": 11.9, "HSE06": 14.7}, {"member": "zinc-blende SiC", "r2SCAN": 47.8, "PBEsol": 46.6, "RPBE": 42.3, "HSE06": 50.0}, {"member": "zinc-blende GaAs", "r2SCAN": 12.9, "PBEsol": 12.3, "RPBE": 9.68, "HSE06": 13.0}, {"member": "zinc-blende GaSb", "r2SCAN": 9.37, "PBEsol": 9.15, "RPBE": 7.01, "HSE06": 9.58}, {"member": "zinc-blende CdTe", "note": "In r²SCAN the path becomes unstable at about 14.3% strain and 6.28 GPa, which is 94% of its highest stress, by a soft phonon at q = (1, 0, 0). Beyond that the crystal would leave this path. It may fail there, or turn into a less symmetric form that carries more, which wasn't followed.", "r2SCAN": 6.71, "PBEsol": 6.87, "RPBE": 4.76, "HSE06": 6.62}, {"member": "zinc-blende InP", "r2SCAN": 12.1, "PBEsol": 11.8, "RPBE": 9.27, "HSE06": 12.6}, {"member": "zinc-blende InAs", "r2SCAN": 10.1, "PBEsol": 9.78, "RPBE": 7.46, "HSE06": 10.3}], "agreement": {"margin": 0.2, "all methods": {"on_each_member's_sign": {"agree": 8, "disagree": 0}, "on_each_pair's_order": {"agree": 28, "disagree": 0}}, "PBEsol against r2SCAN": {"on_each_member's_sign": {"agree": 8, "disagree": 0}, "on_each_pair's_order": {"agree": 28, "disagree": 0}, "mean_difference": -0.385, "mean_absolute_difference_as_percent_of_the_mean_size": 2.7, "mean_absolute_difference_in_changes_between_members_as_percent_of_their_mean_size": 4.0}, "RPBE against r2SCAN": {"on_each_member's_sign": {"agree": 8, "disagree": 0}, "on_each_pair's_order": {"agree": 28, "disagree": 0}, "mean_difference": -3.1, "mean_absolute_difference_as_percent_of_the_mean_size": 17.5, "mean_absolute_difference_in_changes_between_members_as_percent_of_their_mean_size": 8.4}, "HSE06 against r2SCAN": {"on_each_member's_sign": {"agree": 8, "disagree": 0}, "on_each_pair's_order": {"agree": 28, "disagree": 0}, "mean_difference": 0.653, "mean_absolute_difference_as_percent_of_the_mean_size": 3.8, "mean_absolute_difference_in_changes_between_members_as_percent_of_their_mean_size": 6.8}}}, {"quantity": "the strain at the peak, in per cent", "methods_and_checks": ["The ideal strength is the first peak of the true stress against the engineering strain, along a path that keeps the cell's periodicity and the symmetry that the load leaves. It is an upper bound for a crystal with no defects, and real ones usually fail far below it. Each functional followed its own path in VASP 6.6.1 (a patched build), but any value of HSE06's is an estimate from a single point. Values of this sort haven't been checked against measurements."], "members": [{"member": "zinc-blende BAs", "r2SCAN": 18.0, "PBEsol": 20.0, "RPBE": 18.0}, {"member": "zinc-blende AlAs", "r2SCAN": 20.0, "PBEsol": 22.0, "RPBE": 20.0}, {"member": "zinc-blende SiC", "r2SCAN": 20.0, "PBEsol": 20.0, "RPBE": 20.0}, {"member": "zinc-blende GaAs", "r2SCAN": 20.0, "PBEsol": 20.0, "RPBE": 20.0}, {"member": "zinc-blende GaSb", "r2SCAN": 20.0, "PBEsol": 20.0, "RPBE": 20.0}, {"member": "zinc-blende CdTe", "note": "In r²SCAN the path becomes unstable at about 14.3% strain and 6.28 GPa, which is 94% of its highest stress, by a soft phonon at q = (1, 0, 0). Beyond that the crystal would leave this path. It may fail there, or turn into a less symmetric form that carries more, which wasn't followed.", "r2SCAN": 20.0, "PBEsol": 20.0, "RPBE": 18.0}, {"member": "zinc-blende InP", "r2SCAN": 20.0, "PBEsol": 20.0, "RPBE": 18.0}, {"member": "zinc-blende InAs", "r2SCAN": 20.0, "PBEsol": 20.0, "RPBE": 20.0}], "agreement": {"margin": 2.0, "all methods": {"on_each_member's_sign": {"agree": 8, "disagree": 0}, "on_each_pair's_order": {"agree": 0, "disagree": 0, "too_close_to_tell": 28}}, "PBEsol against r2SCAN": {"on_each_member's_sign": {"agree": 8, "disagree": 0}, "on_each_pair's_order": {"agree": 0, "disagree": 0, "too_close_to_tell": 28}, "mean_difference": 0.5, "mean_absolute_difference_as_percent_of_the_mean_size": 2.5, "mean_absolute_difference_in_changes_between_members_as_percent_of_their_mean_size": null}, "RPBE against r2SCAN": {"on_each_member's_sign": {"agree": 8, "disagree": 0}, "on_each_pair's_order": {"agree": 0, "disagree": 0, "too_close_to_tell": 28}, "mean_difference": -0.5, "mean_absolute_difference_as_percent_of_the_mean_size": 2.5, "mean_absolute_difference_in_changes_between_members_as_percent_of_their_mean_size": null}}}]}